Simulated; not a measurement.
{"series": "Ordered monolayers: R–SH → RS* + ½ H₂; bare Ni(111); 2.75 molecules per nm²", "what_changes": "the tail", "about": "These values are gathered from the members' own records, and the series may have further members that aren't given here. A pair of members is compared in the methods that have both. The methods disagree on it if two put it in opposite orders, each by more than any stated margin, and it's otherwise too close to tell if one is within that margin. Signs are counted likewise. A percentage is null where the mean size is within the margin. Agreement between methods doesn't show that they're right.", "quantities": [{"quantity": "the energy of the equation, per molecule, in eV", "methods_and_checks": ["Plane-wave PAW DFT in VASP 6.6.1, at 0 K with no vibrations. rev-vdW-DF2 relaxed the structures, and r²SCAN+rVV10, optB88-vdW and BEEF-vdW are single points on those. These calculations missed our marks against measured monolayers, as their changes of work function are off by 69 to 87%, mostly too negative, and their energies are unchecked. A second, harder search of 55 random layers found a packing over 0.1 eV lower for 3 of them, by up to 0.3 eV (16%). It moved their changes of work function, which depend strongly on the packing, by about 0.14 eV (12%) on average, and by up to 1.6 eV."], "members": [{"member": "R = 1H,1H,2H,2H-perfluorohexyl", "note": "The layer's relaxation hadn't ended, at a largest force of 0.06 eV/Å.", "rev-vdW-DF2": -2.05, "r²SCAN+rVV10": -2.2, "optB88-vdW": -2.23, "BEEF-vdW": -1.61}, {"member": "R = pentafluorophenyl", "note": "A ring has leant over, and binds the metal through its own carbons, so its values are unlike an upright layer's, which in BEEF-vdW is often the lower.", "rev-vdW-DF2": -2.04, "r²SCAN+rVV10": -2.31, "optB88-vdW": -1.97, "BEEF-vdW": -1.08}, {"member": "R = 1H,1H,2H,2H-perfluorodecyl", "rev-vdW-DF2": -2.35, "r²SCAN+rVV10": -2.56, "optB88-vdW": -2.75, "BEEF-vdW": -2.12}], "agreement": {"margin": 0.1, "all methods": {"on_each_member's_sign": {"agree": 3, "disagree": 0}, "on_each_pair's_order": {"agree": 2, "disagree": 1}}, "r²SCAN+rVV10 against rev-vdW-DF2": {"on_each_member's_sign": {"agree": 3, "disagree": 0}, "on_each_pair's_order": {"agree": 2, "disagree": 0, "too_close_to_tell": 1}, "mean_difference": -0.21, "mean_absolute_difference_as_percent_of_the_mean_size": 9.8, "mean_absolute_difference_in_changes_between_members_as_percent_of_their_mean_size": 38.7}, "optB88-vdW against rev-vdW-DF2": {"on_each_member's_sign": {"agree": 3, "disagree": 0}, "on_each_pair's_order": {"agree": 2, "disagree": 0, "too_close_to_tell": 1}, "mean_difference": -0.17, "mean_absolute_difference_as_percent_of_the_mean_size": 10.1, "mean_absolute_difference_in_changes_between_members_as_percent_of_their_mean_size": 151.6}, "BEEF-vdW against rev-vdW-DF2": {"on_each_member's_sign": {"agree": 3, "disagree": 0}, "on_each_pair's_order": {"agree": 2, "disagree": 0, "too_close_to_tell": 1}, "mean_difference": 0.543, "mean_absolute_difference_as_percent_of_the_mean_size": 25.3, "mean_absolute_difference_in_changes_between_members_as_percent_of_their_mean_size": 235.5}}}, {"quantity": "the change of work function, in eV", "methods_and_checks": ["Plane-wave PAW DFT in VASP 6.6.1, at 0 K with no vibrations. rev-vdW-DF2 relaxed the structures, and r²SCAN+rVV10, optB88-vdW and BEEF-vdW are single points on those. These calculations missed our marks against measured monolayers, as their changes of work function are off by 69 to 87%, mostly too negative, and their energies are unchecked. A second, harder search of 55 random layers found a packing over 0.1 eV lower for 3 of them, by up to 0.3 eV (16%). It moved their changes of work function, which depend strongly on the packing, by about 0.14 eV (12%) on average, and by up to 1.6 eV."], "members": [{"member": "R = 1H,1H,2H,2H-perfluorohexyl", "note": "The layer's relaxation hadn't ended, at a largest force of 0.06 eV/Å.", "rev-vdW-DF2": -0.22, "r²SCAN+rVV10": -0.14, "optB88-vdW": -0.2, "BEEF-vdW": -0.04}, {"member": "R = pentafluorophenyl", "note": "A ring has leant over, and binds the metal through its own carbons, so its values are unlike an upright layer's, which in BEEF-vdW is often the lower.", "rev-vdW-DF2": 0.07, "r²SCAN+rVV10": 0.24, "optB88-vdW": 0.14, "BEEF-vdW": 0.31}, {"member": "R = 1H,1H,2H,2H-perfluorodecyl", "rev-vdW-DF2": -0.06, "r²SCAN+rVV10": 0.03, "optB88-vdW": -0.02, "BEEF-vdW": 0.11}], "agreement": {"margin": 0.3, "all methods": {"on_each_member's_sign": {"agree": 0, "disagree": 0, "too_close_to_tell": 3}, "on_each_pair's_order": {"agree": 0, "disagree": 0, "too_close_to_tell": 3}}, "r²SCAN+rVV10 against rev-vdW-DF2": {"on_each_member's_sign": {"agree": 0, "disagree": 0, "too_close_to_tell": 3}, "on_each_pair's_order": {"agree": 0, "disagree": 0, "too_close_to_tell": 3}, "mean_difference": 0.113, "mean_absolute_difference_as_percent_of_the_mean_size": null, "mean_absolute_difference_in_changes_between_members_as_percent_of_their_mean_size": null}, "optB88-vdW against rev-vdW-DF2": {"on_each_member's_sign": {"agree": 0, "disagree": 0, "too_close_to_tell": 3}, "on_each_pair's_order": {"agree": 0, "disagree": 0, "too_close_to_tell": 3}, "mean_difference": 0.0433, "mean_absolute_difference_as_percent_of_the_mean_size": null, "mean_absolute_difference_in_changes_between_members_as_percent_of_their_mean_size": null}, "BEEF-vdW against rev-vdW-DF2": {"on_each_member's_sign": {"agree": 0, "disagree": 0, "too_close_to_tell": 3}, "on_each_pair's_order": {"agree": 0, "disagree": 0, "too_close_to_tell": 3}, "mean_difference": 0.197, "mean_absolute_difference_as_percent_of_the_mean_size": null, "mean_absolute_difference_in_changes_between_members_as_percent_of_their_mean_size": null}}}]}